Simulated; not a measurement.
{"reaction": "InCp + N2H4 → In(NH2NH) + CpH", "what": "Protolysis in the gas: the NH2NH of N2H4 takes the place of Cp on In, and that leaves with its H.", "abbreviations": {"CpH": "cyclopentadiene, C5H6", "Cp": "cyclopentadienyl, C5H5"}, "about": "One reaction of two uncharged molecules in the gas. The first is a precursor for atomic layer or chemical vapour deposition, a fragment of one or the product of its earlier exchanges, and the other a co-reactant, etchant, by-product or radical that it may meet. Such reactions run where doses overlap, and are only analogues of those on a surface. The reaction was listed by rule, so the same pair may react faster in another way, and its molecules may never have been made. Each is taken as a monomer, though some, such as BH3 and many of Al's, dimerise. Formulas show which atoms are joined, and no multiple bonds.", "method": {"program": "PySCF 2.15.1, in Gaussian basis sets with density fitting. Elements beyond Kr have scalar-relativistic core potentials, and lighter ones no relativity.", "search": "The learned potential OrbMol-v2 searched each molecule's shapes, conformers and spins. It sought the path from random guesses with the bonds half made, and by drawing the free molecules together, and followed each saddle down on both sides. Isomers of one complex are taken to interconvert freely.", "structures": "The lowest few forms of each molecule and the lowest path's saddles were relaxed in ωB97X-D3(BJ), in def2-TZVP with def2-SVP on C and H. So were that path's intermediates, and the reactants' complex and the deepest one where the potential binds them by over 34 kJ/mol, in one whole spin. That functional also gave the harmonic vibrations (by finite differences), the dipoles, the Mayer bond orders and the Hirshfeld charges, whose free atoms are spherical, spin-restricted Hartree–Fock ones.", "energies": "Single points on those structures in def2-TZVPD, with no counterpoise correction. ωB97M-V is the main method, and each molecule has the spin that is lowest in it. Open shells are unrestricted, and so is a singlet saddle, pair's complex or molecule with a partly filled d shell, where ωB97X-D3(BJ) finds that lower. Those states were tested for stability only in that functional, from which the others start. The d⁰ molecules of Cr, Ru and Os were tested too, unless a doubt says otherwise, but are taken as open shells only where all four functionals prefer that by 8 kJ/mol or more, since exact exchange favours it. Other singlet molecules are restricted and untested. r²SCAN has no exact exchange, and usually puts barriers too low. Spin–orbit coupling is left out, but for the levels of free O, OH and halogen atoms, which are from separate first-order PBE0 runs in our DFT code.", "CCSD(T)": "On restricted Hartree–Fock orbitals with a frozen core, in def2-TZVPP, plus MP2's change on going to def2-QZVPP. It isn't extrapolated to a complete basis. Transition metals' outer s and p shells, and the d shells of Ga to Br and In to I, are correlated in these valence bases with no counterpoise correction, which overbinds their saddles and complexes (by up to 26 kJ/mol, or 39%, in a few tests in MP2).", "thermal_terms": "Ideal gases at 1 bar, of rigid rotors with unscaled harmonic vibrations, each in one conformer. The entropy of modes under about 100 cm⁻¹ is damped by Grimme's formula. All the methods share these terms.", "rates": "Transition-state theory from the free reactants over each saddle, with Eckart's tunnelling. That is in series with their meeting, as hard spheres 5 Å across, and with the products' parting, by detailed balance with such a meeting (or for a single product, with its falling apart at kT/h). They're forward rates, in the limit of high pressure, with any complex in a steady state. An error of 10 kJ/mol changes one eightfold at 300 °C. The shared entropies' error can be tenfold too, and isn't in the spread."}, "known_errors": ["Against measurements on small molecules, ωB97M-V missed three of our five marks. Its reaction enthalpies are off by 7 kJ/mol on average (8%) in 27 cases with no transition metal, which passed, and by 20 (24%) in 14 with one, which missed. Its 16 rates of abstraction are off threefold on average, which passed. Its 12 other rates are off twentyfold, and their changes between like cases by 106%, which missed. The worst are its only two of transition metals: Ti(NMe2)4 with NH3 is ten million times too slow, for no known reason, and Fe(CO)4 with H2, which changes spin, 20,000 times too fast. Its 20 activation energies are off by 7 kJ/mol (42%), which missed. In that order CCSD(T), which lacks that Ti case, is off by 6%, 16%, elevenfold, eightfold and 21%. Four more cases have no calculated rate. Nearly all the rates are of silanes and germanes, and none is of Mo, W, Ru, Rh or Ir, nor of an exchange between centres, a silylation, an addition to an oxo or a transfer of O.", "In 47 random cases with a rate, most of them small, a separate search from other random starts gave one over ten times higher in 1 (2%), by 300,000 times, and over ten times lower in 2.", "DFT refines only the potential's lowest saddle for a stage, unless that fails. "], "molecules": {"InCp": {"spin": "singlet", "reacting_bonds": ["In–C 2.59 Å, order 0.27; summed over that group's 5 donor atoms, 1.35"], "charges_e": ["In +0.23"], "dipole_D": 0.81, "symmetry_number": 5}, "N2H4": {"spin": "singlet", "reacting_bonds": ["H–N 1.02 Å, order 0.99"], "dipole_D": 2.04, "symmetry_number": 2}, "In(NH2NH)": {"spin": "singlet", "reacting_bonds": ["In–N 2.09 Å, order 0.83; summed over that group's 2 donor atoms, 0.96"], "charges_e": ["In +0.28"], "dipole_D": 1.26, "symmetry_number": 1}, "CpH": {"spin": "singlet", "reacting_bonds": ["H–C 1.11 Å, order 0.92"], "dipole_D": 0.49, "symmetry_number": 2}}, "reaction_enthalpy_at_298_K_kJ_mol": {"ωB97M-V": 109.8, "PW6B95-D3(BJ)": 119.6, "PBE0-D3(BJ)": 114.0, "r²SCAN-D4": 111.3, "CCSD(T)": 115.9, "range": "9.8 kJ/mol, 9% of their mean size", "signs": "agree"}, "of_which_zero_point_kJ_mol": -5.4, "reaction_entropy_at_298_K_J_mol_K": 24.1, "ωB97M-V_reaction_free_energy_at_1_bar_kJ_mol": {"100 °C": 100.9, "200 °C": 98.5, "300 °C": 96.1, "400 °C": 93.7}, "paths": [{"whole_spin": "singlet", "tries": 144, "path": "The lowest found. A lower one may exist.", "stages": [{"saddle_between": "the reactants' complex and the products' complex, by descents on the potential, whose saddle is like this one", "imaginary_mode_cm-1": "816i", "enthalpy_over_the_free_reactants_at_298_K_kJ_mol": {"ωB97M-V": 107.6, "PW6B95-D3(BJ)": 111.6, "PBE0-D3(BJ)": 92.3, "r²SCAN-D4": 82.9, "CCSD(T)": 108.1, "range": "28.7 kJ/mol, 29% of their mean size", "signs": "agree"}, "of_which_zero_point_kJ_mol": -11.8, "entropy_at_298_K_J_mol_K": -141.8, "parting": ["In–C 2.92 Å, order 0.15; summed over that group's 5 donor atoms, 0.39", "H–N 1.50 Å, order 0.27"], "forming": ["In–N 2.20 Å, order 0.54; summed over that group's 2 donor atoms, 0.62", "H–C 1.27 Å, order 0.64"], "charge_on_the_first_reactants_atoms_e": 0.08, "structure_Å": "In 0.00 0.00 0.00; C 0.35 3.56 -0.39; H 0.93 4.45 -0.66; C 0.06 3.21 1.00; H 0.71 3.42 1.85; C -1.11 2.49 1.04; H -1.57 2.05 1.93; C -1.67 2.45 -0.31; H -2.61 1.97 -0.59; C -0.83 3.15 -1.15; H -0.98 3.30 -2.22; N 1.66 1.18 -0.83; H 2.16 1.16 -1.71; H 1.06 2.55 -0.68; N 2.54 1.04 0.30; H 2.98 1.93 0.52; H 3.27 0.36 0.12"}]}], "rates": {"°C": [100, 200, 300, 400], "log10_rate_constant_cm3_per_molecule_and_s": {"ωB97M-V": [-29.0, -25.7, -23.5, -22.0], "PW6B95-D3(BJ)": [-29.5, -26.1, -23.9, -22.3], "PBE0-D3(BJ)": [-26.8, -24.0, -22.1, -20.8], "r²SCAN-D4": [-25.5, -23.0, -21.3, -20.0], "CCSD(T)": [-29.1, -25.7, -23.6, -22.0], "range": [4.0, 3.1, 2.6, 2.3]}, "ωB97M-V_log10_chance_per_collision": [-19.6, -16.4, -14.2, -12.7], "ωB97M-V_limited_at_300_°C_by": "a saddle", "ωB97M-V_tunnelling_factor_at_the_highest_saddle": [1.0, 1.0, 1.0, 1.0]}, "run_times": ["search over shapes, conformers and spins, with the learned potential OrbMol-v2, 4 runs (6 to 11 atoms): 14 to 26 s each on 4 vCPUs (AMD EPYC, Intel Xeon).", "ωB97X-D3(BJ) relaxations and vibrations, and single points in four functionals, in PySCF, 4 runs (6 to 11 atoms): 35 to 326 s each on 4 vCPUs (AMD EPYC, Intel Xeon).", "search for a reaction's path, with the learned potential OrbMol-v2, 2 runs (17 atoms): 478 to 549 s each on 16 vCPUs (AMD EPYC).", "ωB97X-D3(BJ) saddle search and vibrations, and single points in four functionals, in PySCF (17 atoms): 871 s on 8 vCPUs (Intel Xeon).", "CCSD(T) in a triple-zeta basis, and MP2 in that and a quadruple-zeta one, in PySCF (17 atoms): 2,413 s on 32 vCPUs (AMD EPYC).", "CCSD(T) in a triple-zeta basis, and MP2 in that and a quadruple-zeta one, in PySCF (11 atoms): 624 s on 16 vCPUs (Intel Xeon).", "CCSD(T) in a triple-zeta basis, and MP2 in that and a quadruple-zeta one, in PySCF, 2 runs (6 atoms): 22 to 85 s each on 4 vCPUs (AMD EPYC).", "CCSD(T) in a triple-zeta basis, and MP2 in that and a quadruple-zeta one, in PySCF (11 atoms): 295 s on 8 vCPUs (AMD EPYC)."]}